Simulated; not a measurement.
{"material": "Fm-3m TiC(100) on I4/mmm La₂O₂Te(103)", "family": "metals on semiconductors and insulators", "design": {"substrate": "La2O2Te", "film": "TiC", "fit": 1}, "method": "One abrupt interface between two stoichiometric slabs in vacuum, at 0 K, with the film strained to the substrate. Indices are on the axes of each space group's standard setting. Each crystal was relaxed beforehand in r²SCAN+rVV10 in VASP. The learned potential PET-MAD ranked its faces and endings, and with D3 chose the arrangement, and but for magnetic metals and some other magnets set the film's thinning and inner displacements and each slab's far face, which DFT holds as they are. r²SCAN+rVV10 in our DFT code (PAW, 480 eV, dipole correction) relaxed up to 6 Å on each side of the interface, and the same atoms of each slab alone, for up to three pairs of endings. The values are those of the pair with the highest work of separation less the cost of its two cuts, which is the potential's less what the bare slabs gain in DFT. Band edges are those of the unstrained bulk crystals in HSE06, plus any spin–orbit shift from r²SCAN in VASP, lined up by the atoms' potentials in each slab's middle, and followed to the interface along any field there.", "check_against_measurements": {"summary": "The barriers were compared with published measurements on 249 pairs, whatever face was measured and with a pair's two barriers related by its measured gap, and were 0.45 eV off for electrons and 0.53 for holes (root mean square), with the largest misses on wide gaps. Their differences between two substrates under one metal beat predicting none, though for electrons only narrowly without the gaps of over 5 eV, but those between two metals on one substrate didn't: they were 0.44 eV off against 0.38, though 70% of those measured at 0.2 eV or more had the right sign. The works were compared with those of 62 pairs, mostly from liquid drops on ceramics or glass and then raised by 28% (the median by which the solid metals' calculated surface energies exceed their liquids' measured surface tensions), and were 0.76 J/m² too high on average, most of all on nitrides, SiC and diamond, and their differences were worse than predicting none (1.04 against 0.54 J/m²). The dipole is unchecked. Where two metals' barriers were calculated to differ by 0.65 eV or more, the measured difference was typically a third of that, so a ranking of metals is the calculation's, and may not hold in real contacts. The 25 electron barriers that were calculated at 0.6 eV or less, with 1.5 eV or more for holes, were 0.5 eV too low on average. About a fifth of the library was added after this comparison: most of its magnets, ordered alloys and semimetals, every crystal of over 24 atoms, and those with Pr, Nd or a noble gas. Eleven electron barriers with those metals, seven of them Cr's, were then 0.77 eV off, or 0.43 without Cr on BN, which was 2.2 eV too low. Three more were stopped unfinished.", "properties": {"electron barrier": {"bar": "missed, with an error in a change of substrate of 0.63 eV, against a bar of 0.40 and 1.31 for predicting no change", "least_change_taken_as_resolved": "0.65 eV"}, "hole barrier": {"bar": "missed, with an error in a change of substrate of 0.80 eV, against a bar of 0.40 and 1.71 for predicting no change", "least_change_taken_as_resolved": "0.8 eV"}}, "failed": {"a barrier's change between two metals on one substrate": "an error of 0.44 eV, against a bar of 0.40 and 0.38 for predicting no change", "work of separation": "an error in a change of 1.04 J/m², against a bar of 0.45 and 0.54 for predicting no change"}}, "warnings": ["Nothing tests how far the two crystals would react in time, or whether this interface could be grown. Other faces, endings or oxygen contents can give very different values."], "caution": "Some of these results are doubtful; see the notes after them.", "substrate": {"formula": "La2O2Te", "space_group": "I4/mmm", "lattice_lengths_A": [4.113, 4.113, 13.07], "face": "(103)", "cells_in_the_ending": 1, "outer_planes_before_relaxing": "O, La₂Te at 0.7 Å, O at 1.5 Å, O at 3.0 Å", "on_the_relaxed_bare_face": "each element's outermost atom lies at a depth of 0.0 Å for O, 0.7 Å for Te and 0.7 Å for La", "hse06_gap_eV": 2.62, "r2scan_rvv10_gap_without_spin_orbit_coupling_eV": 2.46, "spin_orbit_coupling_included": true, "bare_ionisation_energy_eV": 4.29, "bare_electron_affinity_eV": 1.67}, "film": {"formula": "TiC", "space_group": "Fm-3m", "lattice_lengths_A": [4.326, 4.326, 4.326], "face": "(100)", "cells_in_the_ending": 1, "outer_planes_before_relaxing": "TiC, TiC at 2.2 Å", "on_the_relaxed_bare_face": "each element's outermost atom lies at a depth of 0.0 Å for C and 0.1 Å for Ti", "note": "The lattice lengths are the unstrained crystal's, and the bare levels the strained film's.", "bare_work_function_eV": 4.64}, "fit": "12 cells of TiC(100) on 3 of La₂O₂Te(103), with [051] along [3-3-1], in 110.9 Å² and 249 atoms; the film is strained by +0.9% and −2.1% in the plane and +0.5% along its normal", "values": {"electron_barrier_eV": 2.12, "hole_barrier_eV": 0.49, "work_of_separation_J_per_m2": 0.92, "shortest_distance_across_A": 2.0, "interface_dipole_eV": 0.84}, "standard_errors": {}, "definitions": {"electron_barrier_eV": "The substrate's conduction edge less the Fermi level.", "hole_barrier_eV": "The Fermi level less the substrate's valence edge.", "work_of_separation_J_per_m2": "The energy to part the interface into two relaxed slabs, with the film still strained.", "shortest_distance_across_A": "The shortest distance between an atom of the substrate and one of the film.", "interface_dipole_eV": "How far joining raises the film's levels against the substrate's, from where a common vacuum level puts them."}, "search": ["the learned potential PET-MAD, with D3's dispersion, relaxed 32 placings, and has a work of separation of 1.10 J/m² for this one", "La₂O₂Te ends, before relaxing and in one cell of its face, in O, La₂Te at 0.7 Å, O at 1.5 Å, O at 3.0 Å", "TiC ends, before relaxing and in one cell of its face, in TiC, TiC at 2.2 Å"], "other_endings": [], "bonding": "shortest distance across 2.00 Å (Ti–O, the film's atom first); contacts within 1.17 times their covalent radii and 0.7 Å of both atoms' shortest: Ti–O 2.7 per nm² at 2.00–2.25 Å, C–La 7.2 per nm² at 2.91–3.29 Å, Ti–Te 2.7 per nm² at 3.11–3.28 Å, Ti–La 4.5 per nm² at 3.22–3.66 Å", "structure": {"cell_A": [[-6.17, -8.987, 0.0], [6.17, -8.987, 0.0], [0.0, 0.0, 46.08]], "symbols": "O La Te La O O La Te La O O La Te La O O La Te La O O La Te La O O La Te La O O La Te La O O La Te La O O La Te La O O La Te La O O La Te La O O La Te La O O La Te La O O La Te La O O La Te La O O La Te La O O La Te La O O La Te La O O La Te La O O La Te La O O La Te La O Ti C Ti C Ti C Ti C Ti C Ti C Ti C Ti C Ti C Ti C Ti C Ti C Ti C Ti C Ti C Ti C Ti C Ti C Ti C Ti C Ti C Ti C Ti C Ti C Ti C Ti C Ti C Ti C Ti C Ti C Ti C Ti C Ti C Ti C Ti C Ti C Ti C Ti C Ti C Ti C Ti C Ti C Ti C Ti C Ti C Ti C Ti C Ti C Ti C Ti C Ti C Ti C Ti C Ti C Ti C Ti C Ti C Ti C Ti C Ti C Ti C Ti C Ti C Ti C Ti C Ti C Ti C Ti C Ti C Ti C Ti C Ti C", "substrate_atoms": 105, "positions_from_the_learned_potential_A": [[0.0, -4.94, 6.87], [-0.0, -7.22, 7.54], [-0.01, -1.06, 7.54], [-2.06, -4.08, 7.57], [-2.06, -6.32, 8.29], [0.0, -7.66, 9.8], [4.11, -9.98, 10.41], [0.0, -3.89, 10.48], [-2.06, -6.81, 10.64], [-0.0, -0.09, 11.26], [4.11, -10.47, 12.74], [-2.06, -3.76, 13.42], [0.0, -6.68, 13.49], [0.0, -0.61, 13.56], [0.0, -2.89, 14.24], [-2.06, -4.3, 15.73], [-2.06, -6.59, 16.41], [4.11, -9.5, 16.48], [0.0, -3.44, 16.55], [0.0, -5.72, 17.23], [-2.06, -7.13, 18.72], [-0.0, -0.42, 19.4], [-2.06, -3.34, 19.47], [0.0, -6.26, 19.54], [-0.0, -8.54, 20.22], [0.0, -0.93, 21.7], [0.01, -3.21, 22.37], [-2.08, -6.12, 22.46], [4.11, -9.07, 22.53], [4.1, -11.36, 23.2], [0.06, -3.71, 24.65], [0.09, -6.08, 25.34], [-1.95, -8.85, 25.38], [4.16, -11.9, 25.52], [-1.8, -5.17, 26.15], [-2.06, -13.93, 6.87], [4.11, -7.22, 7.54], [-2.06, -10.05, 7.54], [2.05, -4.08, 7.57], [2.06, -6.32, 8.29], [4.11, -7.66, 9.8], [-4.12, -9.98, 10.41], [-2.06, -12.88, 10.48], [2.06, -6.81, 10.64], [-2.06, -9.07, 11.26], [-4.11, -10.47, 12.74], [2.06, -3.76, 13.42], [4.11, -6.68, 13.49], [-2.06, -9.6, 13.56], [-2.06, -11.88, 14.24], [2.06, -4.3, 15.73], [2.06, -6.59, 16.41], [-4.11, -9.5, 16.48], [-2.06, -12.42, 16.55], [-2.06, -14.7, 17.23], [2.06, -7.13, 18.72], [-2.06, -9.41, 19.4], [2.06, -3.34, 19.47], [4.11, -6.26, 19.54], [4.11, -8.54, 20.22], [-2.05, -9.92, 21.7], [-2.07, -12.19, 22.37], [2.05, -6.14, 22.42], [-4.11, -9.02, 22.53], [-4.11, -11.28, 23.18], [-2.11, -12.7, 24.65], [4.03, -6.07, 25.34], [2.05, -8.94, 25.33], [-4.11, -11.8, 25.48], [2.05, -5.11, 26.11], [2.06, -13.93, 6.87], [-4.12, -7.22, 7.54], [2.05, -10.05, 7.54], [-0.01, -13.07, 7.57], [-0.0, -15.3, 8.29], [-4.11, -7.66, 9.8], [-0.0, -9.98, 10.41], [2.06, -12.88, 10.48], [-0.0, -15.8, 10.64], [2.06, -9.07, 11.26], [0.0, -10.47, 12.74], [-0.0, -12.75, 13.42], [-4.11, -6.68, 13.49], [2.06, -9.6, 13.56], [2.06, -11.88, 14.24], [0.0, -13.29, 15.73], [-0.0, -15.57, 16.41], [-0.0, -9.5, 16.48], [2.06, -12.42, 16.55], [2.06, -14.7, 17.23], [-0.0, -16.12, 18.72], [2.06, -9.41, 19.4], [0.0, -12.33, 19.47], [-4.11, -6.26, 19.54], [-4.11, -8.54, 20.22], [2.06, -9.97, 21.69], [2.05, -12.23, 22.42], [0.01, -15.1, 22.46], [0.01, -9.07, 22.53], [0.01, -11.36, 23.2], [2.06, -12.82, 24.83], [-4.11, -6.03, 25.58], [6.06, -8.85, 25.38], [-0.05, -11.91, 25.53], [-0.25, -14.16, 26.14], [3.59, -9.64, 39.1], [-1.04, -2.15, 39.21], [-1.04, -2.15, 37.01], [3.59, -9.64, 37.03], [3.59, -9.64, 34.86], [-1.04, -2.16, 34.87], [-1.04, -2.15, 32.71], [3.58, -9.63, 32.69], [3.58, -9.61, 30.54], [-1.04, -2.16, 30.57], [-1.01, -2.13, 28.55], [3.62, -9.66, 28.35], [0.5, -15.63, 39.1], [-4.12, -8.15, 39.21], [-4.12, -8.14, 37.01], [0.5, -15.64, 37.03], [0.5, -15.63, 34.86], [-4.12, -8.15, 34.87], [-4.12, -8.14, 32.71], [0.5, -15.63, 32.7], [0.48, -15.63, 30.56], [-4.12, -8.14, 30.58], [-4.13, -8.16, 28.53], [0.57, -15.64, 28.38], [3.59, -6.65, 39.1], [5.13, -8.15, 39.21], [5.13, -8.14, 37.01], [3.59, -6.65, 37.03], [3.59, -6.65, 34.86], [5.13, -8.15, 34.87], [5.12, -8.13, 32.7], [3.58, -6.65, 32.67], [3.58, -6.63, 30.45], [5.13, -8.14, 30.5], [5.19, -8.18, 28.36], [3.65, -6.66, 28.17], [0.5, -6.65, 39.1], [2.05, -8.15, 39.21], [2.05, -8.14, 37.01], [0.5, -6.65, 37.03], [0.5, -6.65, 34.86], [2.05, -8.15, 34.87], [2.05, -8.13, 32.68], [0.51, -6.65, 32.67], [0.51, -6.63, 30.45], [2.04, -8.13, 30.44], [2.05, -8.18, 28.27], [0.44, -6.66, 28.16], [0.5, -12.64, 39.1], [2.05, -14.14, 39.21], [2.05, -14.14, 37.01], [0.5, -12.64, 37.03], [0.5, -12.64, 34.86], [2.05, -14.14, 34.87], [2.05, -14.13, 32.72], [0.5, -12.64, 32.7], [0.48, -12.63, 30.58], [2.04, -14.13, 30.58], [2.04, -14.12, 28.6], [0.53, -12.59, 28.38], [-2.58, -12.64, 39.1], [-1.04, -14.14, 39.21], [-1.04, -14.14, 37.01], [-2.58, -12.64, 37.03], [-2.58, -12.64, 34.86], [-1.04, -14.14, 34.87], [-1.05, -14.14, 32.69], [-2.58, -12.65, 32.69], [-2.59, -12.69, 30.53], [-1.04, -14.14, 30.48], [-0.93, -14.12, 28.28], [-2.56, -12.62, 28.24], [0.5, -3.65, 39.1], [2.05, -5.15, 39.21], [2.05, -5.15, 37.01], [0.5, -3.65, 37.03], [0.5, -3.65, 34.86], [2.05, -5.15, 34.87], [2.04, -5.16, 32.68], [0.5, -3.66, 32.69], [0.51, -3.7, 30.53], [2.04, -5.16, 30.45], [2.05, -5.13, 28.14], [0.48, -3.63, 28.24], [0.5, -9.64, 39.1], [2.05, -11.14, 39.21], [2.05, -11.14, 37.01], [0.5, -9.64, 37.03], [0.5, -9.64, 34.86], [2.05, -11.14, 34.87], [2.05, -11.13, 32.7], [0.51, -9.63, 32.69], [0.51, -9.61, 30.54], [2.04, -11.13, 30.55], [2.05, -11.12, 28.51], [0.47, -9.66, 28.35], [-2.58, -9.64, 39.1], [-1.04, -11.14, 39.21], [-1.04, -11.14, 37.01], [-2.58, -9.64, 37.03], [-2.58, -9.64, 34.86], [-1.04, -11.14, 34.87], [-1.04, -11.14, 32.71], [-2.58, -9.65, 32.71], [-2.58, -9.64, 30.6], [-1.04, -11.15, 30.57], [-1.07, -11.12, 28.55], [-2.62, -9.67, 28.47], [-5.67, -9.64, 39.1], [-4.12, -11.14, 39.21], [-4.12, -11.14, 37.01], [-5.67, -9.64, 37.03], [-5.67, -9.64, 34.86], [-4.12, -11.14, 34.87], [-4.12, -11.16, 32.71], [-5.67, -9.65, 32.71], [-5.67, -9.64, 30.6], [-4.12, -11.17, 30.58], [-4.12, -11.12, 28.59], [-5.63, -9.67, 28.47], [-2.58, -6.65, 39.1], [-1.04, -8.15, 39.21], [-1.04, -8.14, 37.01], [-2.58, -6.65, 37.03], [-2.58, -6.65, 34.86], [-1.04, -8.15, 34.87], [-1.02, -8.13, 32.7], [-2.58, -6.64, 32.7], [-2.56, -6.65, 30.56], [-1.04, -8.13, 30.49], [-1.1, -8.18, 28.36], [-2.65, -6.65, 28.38], [3.59, -12.64, 39.1], [-1.04, -5.15, 39.21], [-1.04, -5.15, 37.01], [3.59, -12.64, 37.03], [3.59, -12.64, 34.86], [-1.04, -5.15, 34.87], [-1.03, -5.15, 32.69], [3.59, -12.64, 32.7], [3.61, -12.63, 30.58], [-1.04, -5.15, 30.48], [-1.15, -5.13, 28.27], [3.56, -12.59, 28.38]], "relaxed_positions_A": [[0.0, -4.94, 6.87], [-0.0, -7.22, 7.54], [-0.01, -1.06, 7.54], [-2.06, -4.08, 7.57], [-2.06, -6.32, 8.29], [0.0, -7.66, 9.8], [4.11, -9.98, 10.41], [0.0, -3.89, 10.48], [-2.06, -6.81, 10.64], [-0.0, -0.09, 11.26], [4.11, -10.47, 12.74], [-2.06, -3.76, 13.42], [0.0, -6.68, 13.49], [0.0, -0.61, 13.56], [0.0, -2.89, 14.24], [-2.06, -4.3, 15.73], [-2.06, -6.59, 16.41], [4.11, -9.5, 16.48], [0.0, -3.44, 16.55], [0.0, -5.72, 17.23], [-2.06, -7.13, 18.72], [0.0, -0.42, 19.4], [-2.06, -3.34, 19.47], [0.0, -6.26, 19.54], [0.0, -8.54, 20.22], [-0.0, -0.97, 21.7], [0.01, -3.25, 22.36], [-2.07, -6.15, 22.49], [4.11, -9.1, 22.54], [4.1, -11.41, 23.19], [0.06, -3.78, 24.65], [0.08, -6.13, 25.35], [-1.98, -8.92, 25.36], [4.16, -11.96, 25.5], [-1.81, -5.21, 26.18], [-2.06, -13.93, 6.87], [4.11, -7.22, 7.54], [-2.06, -10.05, 7.54], [2.05, -4.08, 7.57], [2.06, -6.32, 8.29], [4.11, -7.66, 9.8], [-4.12, -9.98, 10.41], [-2.06, -12.88, 10.48], [2.06, -6.81, 10.64], [-2.06, -9.07, 11.26], [-4.11, -10.47, 12.74], [2.06, -3.76, 13.42], [4.11, -6.68, 13.49], [-2.06, -9.6, 13.56], [-2.06, -11.88, 14.24], [2.06, -4.3, 15.73], [2.06, -6.59, 16.41], [-4.11, -9.5, 16.48], [-2.06, -12.42, 16.55], [-2.06, -14.7, 17.23], [2.06, -7.13, 18.72], [-2.06, -9.41, 19.4], [2.06, -3.34, 19.47], [4.11, -6.26, 19.54], [4.11, -8.54, 20.22], [-2.06, -9.96, 21.7], [-2.07, -12.24, 22.36], [2.06, -6.17, 22.44], [-4.11, -9.05, 22.54], [-4.11, -11.33, 23.18], [-2.12, -12.76, 24.66], [4.03, -6.13, 25.35], [2.05, -9.05, 25.35], [-4.11, -11.84, 25.47], [2.05, -5.15, 26.17], [2.06, -13.93, 6.87], [-4.12, -7.22, 7.54], [2.05, -10.05, 7.54], [-0.01, -13.07, 7.57], [-0.0, -15.3, 8.29], [-4.11, -7.66, 9.8], [-0.0, -9.98, 10.41], [2.06, -12.88, 10.48], [-0.0, -15.8, 10.64], [2.06, -9.07, 11.26], [0.0, -10.47, 12.74], [0.0, -12.75, 13.42], [-4.11, -6.68, 13.49], [2.06, -9.6, 13.56], [2.06, -11.88, 14.24], [0.0, -13.29, 15.73], [0.0, -15.57, 16.41], [0.0, -9.5, 16.48], [2.06, -12.42, 16.55], [2.06, -14.7, 17.23], [0.0, -16.12, 18.72], [2.06, -9.41, 19.4], [0.0, -12.33, 19.47], [-4.11, -6.26, 19.54], [-4.11, -8.54, 20.22], [2.06, -9.99, 21.69], [2.06, -12.27, 22.39], [0.02, -15.13, 22.49], [0.01, -9.1, 22.54], [0.01, -11.41, 23.19], [2.06, -12.9, 24.81], [-4.11, -6.1, 25.53], [6.09, -8.92, 25.36], [-0.05, -11.97, 25.5], [-0.24, -14.2, 26.18], [3.59, -9.63, 39.15], [-1.04, -2.14, 39.25], [-1.04, -2.14, 37.05], [3.59, -9.63, 37.07], [3.59, -9.63, 34.9], [-1.04, -2.14, 34.91], [-1.04, -2.14, 32.75], [3.59, -9.62, 32.73], [3.58, -9.61, 30.59], [-1.04, -2.15, 30.59], [-1.02, -2.13, 28.57], [3.63, -9.65, 28.39], [0.5, -15.62, 39.15], [-4.12, -8.13, 39.25], [-4.12, -8.13, 37.05], [0.5, -15.62, 37.07], [0.5, -15.62, 34.9], [-4.12, -8.13, 34.91], [-4.12, -8.13, 32.75], [0.5, -15.62, 32.73], [0.48, -15.62, 30.6], [-4.12, -8.14, 30.61], [-4.12, -8.15, 28.55], [0.58, -15.64, 28.42], [3.59, -6.63, 39.15], [5.13, -8.13, 39.25], [5.13, -8.13, 37.05], [3.59, -6.64, 37.07], [3.59, -6.63, 34.9], [5.13, -8.13, 34.91], [5.11, -8.13, 32.74], [3.58, -6.64, 32.7], [3.58, -6.62, 30.51], [5.13, -8.12, 30.54], [5.18, -8.17, 28.42], [3.65, -6.65, 28.2], [0.5, -6.63, 39.15], [2.05, -8.13, 39.25], [2.05, -8.13, 37.05], [0.5, -6.64, 37.07], [0.5, -6.63, 34.9], [2.05, -8.13, 34.91], [2.05, -8.12, 32.73], [0.51, -6.64, 32.7], [0.51, -6.62, 30.51], [2.05, -8.11, 30.49], [2.05, -8.17, 28.34], [0.44, -6.65, 28.2], [0.5, -12.63, 39.15], [2.05, -14.12, 39.25], [2.05, -14.12, 37.05], [0.5, -12.63, 37.07], [0.5, -12.62, 34.9], [2.05, -14.13, 34.91], [2.05, -14.12, 32.76], [0.5, -12.62, 32.73], [0.49, -12.62, 30.62], [2.05, -14.11, 30.6], [2.04, -14.11, 28.61], [0.53, -12.57, 28.39], [-2.58, -12.63, 39.15], [-1.04, -14.12, 39.25], [-1.04, -14.12, 37.05], [-2.58, -12.63, 37.07], [-2.58, -12.62, 34.9], [-1.04, -14.13, 34.91], [-1.05, -14.13, 32.74], [-2.58, -12.64, 32.72], [-2.58, -12.67, 30.59], [-1.04, -14.13, 30.52], [-0.94, -14.12, 28.32], [-2.56, -12.59, 28.26], [0.5, -3.64, 39.15], [2.05, -5.14, 39.25], [2.05, -5.14, 37.05], [0.5, -3.64, 37.07], [0.5, -3.64, 34.9], [2.05, -5.14, 34.91], [2.05, -5.15, 32.73], [0.5, -3.65, 32.72], [0.51, -3.68, 30.59], [2.05, -5.15, 30.49], [2.05, -5.14, 28.17], [0.48, -3.61, 28.26], [0.5, -9.63, 39.15], [2.05, -11.13, 39.25], [2.05, -11.13, 37.05], [0.5, -9.63, 37.07], [0.5, -9.63, 34.9], [2.05, -11.13, 34.91], [2.05, -11.12, 32.74], [0.5, -9.62, 32.73], [0.51, -9.61, 30.59], [2.05, -11.11, 30.58], [2.05, -11.11, 28.53], [0.47, -9.65, 28.39], [-2.58, -9.63, 39.15], [-1.04, -11.13, 39.25], [-1.04, -11.13, 37.05], [-2.58, -9.63, 37.07], [-2.58, -9.63, 34.9], [-1.04, -11.13, 34.91], [-1.04, -11.13, 32.75], [-2.58, -9.64, 32.74], [-2.58, -9.62, 30.64], [-1.04, -11.14, 30.59], [-1.06, -11.11, 28.57], [-2.62, -9.67, 28.48], [-5.67, -9.63, 39.15], [-4.12, -11.13, 39.25], [-4.12, -11.13, 37.05], [-5.67, -9.63, 37.07], [-5.67, -9.63, 34.9], [-4.12, -11.13, 34.91], [-4.12, -11.14, 32.75], [-5.67, -9.64, 32.75], [-5.67, -9.62, 30.65], [-4.12, -11.16, 30.61], [-4.12, -11.13, 28.61], [-5.63, -9.67, 28.48], [-2.58, -6.63, 39.15], [-1.04, -8.13, 39.25], [-1.04, -8.13, 37.05], [-2.58, -6.64, 37.07], [-2.58, -6.63, 34.9], [-1.04, -8.13, 34.91], [-1.02, -8.13, 32.74], [-2.58, -6.63, 32.73], [-2.56, -6.64, 30.6], [-1.04, -8.12, 30.54], [-1.08, -8.17, 28.42], [-2.66, -6.65, 28.41], [3.59, -12.63, 39.15], [-1.04, -5.14, 39.25], [-1.04, -5.14, 37.05], [3.59, -12.63, 37.07], [3.59, -12.62, 34.9], [-1.04, -5.14, 34.91], [-1.03, -5.14, 32.74], [3.59, -12.62, 32.73], [3.6, -12.62, 30.62], [-1.03, -5.14, 30.52], [-1.14, -5.13, 28.31], [3.56, -12.57, 28.39]], "largest_force_eV_per_A": 0.061}, "notes_on_the_results": {"known_limit": "Against measurements of liquid metals on crystals with a gap, this method's works of separation did worse than predicting no change. They are those of ideal, clean faces, and can be many times the measured ones, above all on diamond, SiC and nitrides. Our DFT code often warns that a k-mesh, which is shifted off Γ, lacks the crystal's symmetry. For 107 bulk crystals with that warning, the HSE06 gaps were within 0.1 eV of VASP's. Its effect on the slabs is untested. "}, "run_times": ["structure search with the learned potential PET-MAD and D3 (249 atoms): 190 s on 16 vCPUs (Intel Xeon).", "r²SCAN+rVV10 potentials and edges of a bulk crystal in our DFT code (5 atoms): 6 s on 16 vCPUs (AMD EPYC).", "HSE06 band edges of a bulk crystal in our DFT code (5 atoms): 17 s on 16 vCPUs (Intel Xeon).", "r²SCAN+rVV10 relaxation of a slab in our DFT code, 3 runs (105 to 249 atoms): 97 to 710 s each on 16 vCPUs (AMD EPYC).", "r²SCAN+rVV10 single point of a slab in our DFT code (249 atoms): 443 s on 60 vCPUs (AMD EPYC).", "r²SCAN+rVV10 single point of a slab in our DFT code, 2 runs (105 to 144 atoms): 189 to 269 s each on 16 vCPUs (AMD EPYC)."]}